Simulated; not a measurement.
{"film": "amorphous In–Ga–Sn–Zn oxide (In:Ga:Sn:Zn = 2:1:1:2)", "defect": "an oxygen vacancy", "series": "Oxygen vacancies in amorphous In–Ga–Sn–Zn oxide (In:Ga:Sn:Zn = 2:1:1:2), from site to site", "method": "Plane-wave PAW DFT in our DFT code, at the one k-point (¼, ¼, ¼) and at the film's own fixed lattice. r²SCAN found the structures, with the middle of a smooth cutoff at 330 eV in the searches and then at 540 eV. HSE06, DD-PBE0 and HISS are single points at those structures, at 510 eV. DD-PBE0 has 1/ε∞ = 0.259 of exact exchange, by the film's calculated ε∞, and HISS is a double range-separated hybrid. An even number of electrons was relaxed without spin, and then tested for a lower magnetic state in r²SCAN, but in the hybrids only at saddles with a narrow gap. \"HSE06, relaxed\" is no single point, but has each structure converged again in HSE06. At each charge DFT relaxed starting structures about the site, and for a full shell that stayed there a learned potential proposed more. The lowest form at the site was taken, which needn't be the lowest in the cell. Where hops were searched, it then settled, step by step, into any lower minimum that it reaches with its electrons kept, either over less than 0.2 eV or, if that minimum is no hop away, by a way no higher than its lowest hop. Values are for the settled form unless they say otherwise. A vacancy lies at that O site of the perfect film which is left over when all O are matched to those by the least movement, so it can move while trapped electrons stay on some of the same metals. An ionised one often settles at another site, and its main level then includes that move. Annealing, which wasn't done, would let an ionised one find lower sites and the glass close up further about it, and so raise its levels. Where no other start held two electrons, some moved metals or an O by 1 to 3 Å to make room for them, and how fast such a form arises is unknown. A hop moves an O or H by over 1.5 Å to another site, or changes what an H is bonded to. It keeps any trapped electrons at every minimum and saddle on its way, and in r²SCAN has a barrier back of at least 0.15 eV. Its barrier is r²SCAN's highest saddle over the start, with no zero-point energy or correction for images. Where it has several, those within 0.1 eV of that one were tested too, and some lower ones, as where its prefactor is large. Its rate adds the waiting time over any of them that lengthens the wait by a quarter or more in some method. An untested one may still be the slowest. A rate is along that one way, and counts no time in any minimum but the start. A hop's end may fall further. A single hop may be undone, so these aren't the activation energies of diffusion. Climbing-image nudged elastic bands (NEBs) ran towards the likeliest neighbouring minima. A saddle was sought at each hump, and any that converged was relaxed down both sides, until saddles, or NEBs with no hump, joined the two ends, or a few rounds had run. The lowest hops found are given, with each sort of end in turn. Rates are from harmonic transition-state theory with quantum modes and no thermal expansion, times Skodje and Truhlar's tunnelling factor for a parabolic barrier. A prefactor is one saddle's rate divided by exp(−barrier/kT), so it includes the zero-point energy, which the barrier leaves out. Every method's rate has r²SCAN's prefactor, in which any other mode within 15 cm⁻¹ of zero counts as 15. The modes are the whole cell's, at the lower cutoff. Structures and charges are r²SCAN's. A metal counts as bonded to O and to H within 2.65 and 2.45 Å for In, 2.35 and 2.2 Å for Ga, 2.6 and 2.35 Å for Sn and 2.5 and 2.25 Å for Zn. A bond to O is broken or made if it passes that by 0.15 Å on both sides. Coordinates are in Å from the O, the vacant site, the H or the middle of two H.", "film's_making": "The film is modelled by 6 cubic and periodic cells of 145 atoms, with no surface and no hydrogen of their own. They're fully oxidised (In at +3, Ga at +3, Sn at +4, Zn at +2), so no cation dopes them, and they have no carriers. A learned potential cooled each from a melt, at 30 K/ps from 1,900 to 700 K, at no pressure. Its cations began mixed at random, and cells so small can't show whether they would separate. 1 more of this film's cells was dropped for beginning to crystallise. r²SCAN relaxed the cells to zero pressure, though a cube keeps a shear stress, mostly of 1 to 2 GPa, and aged them: it put a vacancy (neutral, and +2) or a proton at each O, or a hydride beside each metal atom, relaxed, undid that and relaxed again, and kept forms that were over 0.04 eV lower with no O–O or metal–metal bond. A wider search can still find lower ones. A sputtered or ALD film isn't made so, and its structure may differ.", "known_errors": "A random sample of defects was repeated, across some tens of amorphous oxides of In or Sn with various other cations. At the same structures, 55 r²SCAN barriers differed in VASP by 0.04 eV (root mean square; 5% of their mean). Against the RPA at the same structures, 227 barriers differed by 14% of their mean in r²SCAN, 8% in HSE06, 7% in DD-PBE0 and 18% in HISS (root mean squares). On average r²SCAN's were 7% lower, and HISS's 7% higher. The following tests are of the same methods in amorphous In–Ga–Zn oxides, and not in this film. At 34 sites r²SCAN's search was repeated with twice the effort and another seed. Of their 50 lowest barriers, 37 stayed within 0.05 eV. The rest moved by a median of 24%, and three several-fold, mostly as the defect began in another form. At the full cutoff and with opposite finite differences, 12 hops' r²SCAN prefactors moved by 0.08 of a decade (root mean square; 20%), but the harmonic approximation itself wasn't tested. Converged again in cells eight times as large, in r²SCAN at the lower cutoff, 61 barriers moved by 0.10 eV (root mean square; 12% of their mean), and most where the defect rearranges the film widely. Nine more had saddles whose filled level lay over r²SCAN's conduction edge or within 0.3 eV of it, and at least four of those ionised. Even with their electrons kept at the defect, the nine fell by 25% on average (17% in HSE06 at those structures), and two by over 75%. ", "lab_check": "Nothing that this method gives for defects in this film has been checked against measurements. Against six measured amorphous oxides with Sn or Mg, HSE06's gaps were on average 31% too narrow, and HISS's and DD-PBE0's 12 and 15% off (root mean squares). What follows is of the same method in oxides of In, Ga and Zn alone. We found no measured barrier or rate that is known to be this defect's, so these values are unchecked. Models of films' anneals and transistors' drift that were built on like calculations have missed their tests against measurements.", "cell": {"atoms": "In20 Ga10 Sn10 Zn20 O85", "side_Å": 12.21, "film's_density_g/cm³": 6.36}, "site": "cell 6, site 66 (GaSn2Zn), an O that was chosen at random, apart from its cell's others", "charges": [{"charge": "+2", "start": {"vacant_O_site_in_the_perfect_film": {"its_metals_(and_how_many_O_each_has)": "Ga at 1.90 Å (4 O), Zn at 1.99 Å (4 O), Sn at 2.12 Å (6 O), Sn at 2.58 Å (6 O)", "Bader_charge_e": -1.31, "electron's_potential_energy_over_the_mean_at_O_eV": -0.39}}, "search": "12 relaxations at neighbouring places, 18 NEBs and 20 saddles", "hops": [{"hop": "the vacancy moves", "saddles_on_the_way": 1, "film's_change": {"furthest_move": "O by 1.58 Å", "move_over_0.5_Å": "3 O, 1 Ga and 2 Zn", "bonds_broken": "1 Ga–O and 1 Zn–O", "bonds_made": "3 In–O, 1 Ga–O and 2 Zn–O"}, "saddle": {"its_unstable_mode_moves_most": "Ga", "moving_O's_metals": "Zn at 1.95 Å (4 O), Sn at 2.01 Å (5 O), Zn at 2.12 Å (4 O)", "atoms_within_3.5_Å_of_the_moving_O_xyz": "O 0.00 0.00 0.00; Zn 0.48 1.87 0.29; Sn -0.64 -0.66 -1.79; Zn -1.20 -1.35 1.11; Ga 1.82 -1.21 1.04; O -1.07 -2.27 -0.64; O 0.47 -1.30 2.24; O -0.22 1.19 -2.67; O 1.07 1.65 2.22; O -1.04 2.87 -0.42; O 1.93 -2.40 -0.34; O 1.07 -1.11 -2.77; Zn 0.14 0.36 3.37; O 2.26 2.61 -0.20; O 3.37 -0.31 0.79", "imaginary_wavenumber_cm⁻¹": 130}, "end": {"metals_about_the_emptied_site": "SnZn2"}, "end_over_the_start_eV": {"r²SCAN": 0.01, "HSE06": 0.17, "DD-PBE0": 0.18, "HISS": 0.38, "HSE06, relaxed": 0.17}, "barrier_eV": {"r²SCAN": 0.48, "HSE06": 0.58, "DD-PBE0": 0.59, "HISS": 0.73, "HSE06, relaxed": 0.56}, "barrier's_range_across_methods": {"eV": 0.26, "percent_of_their_mean": 44}, "zero-point_change_eV": -0.03, "rates": {"100 °C": {"prefactor_THz": 3.4, "log10_of_the_rate_per_second": {"r²SCAN": 6.1, "HSE06": 4.7, "DD-PBE0": 4.6, "HISS": 2.6, "HSE06, relaxed": 4.9}, "range_in_decades": 3.5}, "250 °C": {"prefactor_THz": 2.9, "log10_of_the_rate_per_second": {"r²SCAN": 7.9, "HSE06": 6.9, "DD-PBE0": 6.8, "HISS": 5.4, "HSE06, relaxed": 7.1}, "range_in_decades": 2.5}, "400 °C": {"prefactor_THz": 2.8, "log10_of_the_rate_per_second": {"r²SCAN": 8.9, "HSE06": 8.1, "DD-PBE0": 8.0, "HISS": 6.9, "HSE06, relaxed": 8.2}, "range_in_decades": 1.9}}}, {"hop": "the vacancy moves", "saddles_on_the_way": 1, "film's_change": {"furthest_move": "O by 2.33 Å", "move_over_0.5_Å": "4 O and 2 In", "bonds_broken": "3 In–O", "bonds_made": "3 In–O, 2 Sn–O and 1 Zn–O"}, "saddle": {"its_unstable_mode_moves_most": "O", "moving_O's_metals": "Zn at 1.90 Å (4 O), Sn at 2.04 Å (6 O)", "atoms_within_3.5_Å_of_the_moving_O_xyz": "O 0.00 0.00 0.00; Zn -1.36 0.71 1.12; Sn 0.06 0.03 -2.04; O 1.77 -1.01 -1.87; In 1.59 0.54 2.33; O -1.99 0.22 -2.06; O -0.71 -2.23 -1.76; Sn -2.43 -1.42 -0.85; O 1.98 -1.45 1.72; O -0.47 0.72 2.90; O 0.59 1.97 -2.24; O -2.99 -0.50 0.90; O -2.49 2.05 0.26; Sn 1.30 -2.81 -1.08; Ga 0.55 -2.51 2.16", "imaginary_wavenumber_cm⁻¹": 117}, "end": {"metals_about_the_emptied_site": "In3Zn"}, "end_over_the_start_eV": {"r²SCAN": 0.17, "HSE06": 0.26, "DD-PBE0": 0.26, "HISS": 0.43, "HSE06, relaxed": 0.26}, "barrier_eV": {"r²SCAN": 0.66, "HSE06": 0.77, "DD-PBE0": 0.78, "HISS": 0.96, "HSE06, relaxed": 0.77}, "barrier's_range_across_methods": {"eV": 0.3, "percent_of_their_mean": 38}, "zero-point_change_eV": -0.05, "rates": {"100 °C": {"prefactor_THz": 20.0, "log10_of_the_rate_per_second": {"r²SCAN": 4.4, "HSE06": 2.9, "DD-PBE0": 2.7, "HISS": 0.4, "HSE06, relaxed": 2.9}, "range_in_decades": 4.0}, "250 °C": {"prefactor_THz": 16.0, "log10_of_the_rate_per_second": {"r²SCAN": 6.9, "HSE06": 5.8, "DD-PBE0": 5.7, "HISS": 4.0, "HSE06, relaxed": 5.8}, "range_in_decades": 2.9}, "400 °C": {"prefactor_THz": 15.0, "log10_of_the_rate_per_second": {"r²SCAN": 8.2, "HSE06": 7.4, "DD-PBE0": 7.3, "HISS": 6.0, "HSE06, relaxed": 7.4}, "range_in_decades": 2.2}}}, {"hop": "the vacancy moves", "saddles_on_the_way": 1, "film's_change": {"furthest_move": "O by 2.08 Å", "move_over_0.5_Å": "4 O, 1 Ga, 1 Sn and 2 Zn", "bonds_broken": "1 Ga–O, 1 Sn–O and 1 Zn–O", "bonds_made": "2 In–O, 1 Ga–O and 3 Zn–O"}, "saddle": {"its_unstable_mode_moves_most": "Ga", "moving_O's_metals": "Sn at 2.05 Å (6 O), In at 2.12 Å (5 O), In at 2.19 Å (5 O)", "atoms_within_3.5_Å_of_the_moving_O_xyz": "O 0.00 0.00 0.00; Sn -0.11 -0.11 -2.05; In 1.64 -0.19 1.33; In -1.28 1.36 1.15; O -2.65 0.08 0.17; O 0.67 2.38 1.40; O 1.67 -2.20 0.68; O 1.58 -1.36 -2.02; In -0.13 -2.91 -0.16; O -1.24 -1.87 -1.88; O 2.84 0.89 0.02; O 1.20 1.45 -2.34; O -1.56 2.59 -0.44; O 0.44 -1.14 2.81; In 1.77 2.67 -0.50; O -1.72 0.98 -2.72; Zn 2.98 -0.03 -1.82", "imaginary_wavenumber_cm⁻¹": 104}, "end": {"metals_about_the_emptied_site": "InSn3"}, "end_over_the_start_eV": {"r²SCAN": 0.5, "HSE06": 0.69, "DD-PBE0": 0.71, "HISS": 1.02, "HSE06, relaxed": 0.67}, "barrier_eV": {"r²SCAN": 0.92, "HSE06": 1.11, "DD-PBE0": 1.13, "HISS": 1.46, "HSE06, relaxed": 1.07}, "barrier's_range_across_methods": {"eV": 0.54, "percent_of_their_mean": 47}, "zero-point_change_eV": -0.1, "rates": {"100 °C": {"prefactor_THz": 240.0, "log10_of_the_rate_per_second": {"r²SCAN": 1.9, "HSE06": -0.6, "DD-PBE0": -0.8, "HISS": -5.3, "HSE06, relaxed": -0.1}, "range_in_decades": 7.3}, "250 °C": {"prefactor_THz": 160.0, "log10_of_the_rate_per_second": {"r²SCAN": 5.3, "HSE06": 3.6, "DD-PBE0": 3.4, "HISS": 0.2, "HSE06, relaxed": 3.9}, "range_in_decades": 5.2}, "400 °C": {"prefactor_THz": 140.0, "log10_of_the_rate_per_second": {"r²SCAN": 7.2, "HSE06": 5.9, "DD-PBE0": 5.7, "HISS": 3.2, "HSE06, relaxed": 6.1}, "range_in_decades": 4.0}}}]}, {"charge": "0", "start": {"vacant_O_site_in_the_perfect_film": {"its_metals_(and_how_many_O_each_has)": "Ga at 1.90 Å (4 O), Zn at 1.99 Å (4 O), Sn at 2.12 Å (6 O), Sn at 2.58 Å (6 O)", "Bader_charge_e": -1.31, "electron's_potential_energy_over_the_mean_at_O_eV": -0.39}, "trapped_electrons": {"of_the_highest_filled_level": "Sn with 4 O has 23% (and gains 0.90 e), Zn with 3 O has 10% (and gains 0.19 e)", "closest_of_those_metals": "Sn–Zn at 2.94 Å, against 3.42 in the perfect film"}}, "search": "13 relaxations at neighbouring places, 13 NEBs and 12 saddles", "ionising": "It can give electrons to the conduction band. In r²SCAN the lowest such way found has its top 0.44 eV over the start. That is only an upper bound, and has no rate, since the band lies well over its true edge at this k-point.", "hops": "None with a converged saddle and its electrons trapped all the way was found within about 3.5 eV, which doesn't show that there is none.", "notes": ["The search went on past any minimum in which its electrons stayed on the same two metals, or in the same lone pair of a Sn, Sb or Ge, and counted that as its own site."]}], "note_on_the_runs": "A run of rough relaxations has up to four, with the time of all and the steps of the longest.", "run_times": ["rough r²SCAN relaxations of a search, in our DFT code, 7 runs (144 atoms): 89 to 661 s each on 4 vCPUs (AMD EPYC, Intel Xeon).", "rough r²SCAN bands, with their saddles and descents, in our DFT code, 31 runs (144 atoms): 219 to 6,507 s each on 4 vCPUs (AMD EPYC, Intel Xeon).", "r²SCAN saddle search and single point, in our DFT code, 4 runs (144 atoms): 179 to 288 s each on 8 vCPUs (AMD EPYC).", "single points in HSE06, DD-PBE0, HISS, with the search for lower states, in our DFT code, 6 runs (144 atoms): 37 to 66 s each on one H100.", "HSE06 saddle search and single point, in our DFT code, 3 runs (144 atoms): 32 to 58 s each on one H100.", "r²SCAN relaxation and single point, in our DFT code, 3 runs (144 atoms): 144 to 386 s each on 8 vCPUs (AMD EPYC, Intel Xeon).", "HSE06 relaxation and single point, in our DFT code, 3 runs (144 atoms): 22 to 40 s each on one H100.", "the whole cell's rough r²SCAN force constants, by finite differences, in our DFT code, 4 runs (144 atoms): 127 to 150 s each on one H100."]}